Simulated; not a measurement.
{"formula": "Sc7Rh2S2", "space_group": "Imm2", "property": "orbital make-up of the electronic states", "method": {"name": "r²SCAN, with Löwdin's projections of the states", "program": "our DFT code", "known_error": "In our tests on 61 crystals, our DFT code and VASP agreed within 0.05 eV on a centre and 1 point on a share nine times in ten, but another choice of orbitals often changes a share by 10 to 60% of itself, and typically moves a centre by 0.1 eV, or by 0.3 for an early metal's d and 0.7 for a metal's p."}, "notes": ["Our DFT code projects the states on free atoms' orbitals, made orthogonal by Löwdin's method, and our own script averages over energy, so counts and shares are approximate.", "A shell's centre is the mean energy of the middle 80% of its filled states, over all its element's atoms, and its marks are the means around their 10% and 90% points. Its count includes its share of the bonds, so a formally empty shell has one too.", "Energies are from the Fermi level, and states are counted down to −12 eV, or −17 for Sc 3d and S 3p. A shell may have gaps between its marks, so its centre is a mean and needn't be a level. Weight in a distant band can pull a mark far out, and the centre too.", "Densities of states are of both spins, and are converged to about 5%, except beside narrow peaks and in dips. Those at the Fermi level are averaged over about 0.1 eV, so beside a steep edge they take in its tail.", "The rest of the states lies in shells that aren't named, such as most elements' outer s, or in no orbital, as between the atoms. Most metals' empty p shells aren't projected on, so their neighbours' counts and shares take in part of that weight.", "The d shell of Sc is wide enough to take in part of the neighbours' states, so its weight in the filled states and at the Fermi level can be too high."], "structure": {"cell": {"a": 3.605, "b": 13.87, "c": 8.474}, "sites": [["Sc", "2a", 0, 0, 0], ["Sc", "4d", 0, 0.1184, 0.4034], ["Sc", "4d", 0, 0.3201, 0.6223], ["Sc", "4d", 0, 0.3658, 0.2451], ["Rh", "4d", 0, 0.239, 0.9271], ["S", "2a", 0, 0, 0.6518], ["S", "2b", 0, 0.5, 0.7491]], "relaxed_in": "r²SCAN", "starting_structure": "a guess, made by putting other elements into a structure that a learned potential had relaxed, and scaling its cell"}, "values": {"filled_shells": {"Sc 3d": {"electrons_per_atom": 1.8, "centre_eV": -1.89, "lower_mark_eV": -5.1, "upper_mark_eV": -0.2}, "Rh 4d": {"electrons_per_atom": 8.4, "centre_eV": -2.94, "lower_mark_eV": -3.5, "upper_mark_eV": -2.3}, "S 3p": {"electrons_per_atom": 4.8, "centre_eV": -5.19, "lower_mark_eV": -6.2, "upper_mark_eV": -3.4}}, "states_at_the_fermi_level_per_eV_per_atom": 0.63, "mean_states_per_eV_per_atom_in_ranges_from_the_fermi_level": {"−1.5 to 0 eV": 0.62, "−0.3 to 0 eV": 0.57, "0 to 0.3 eV": 0.65, "0 to 1.5 eV": 0.94}, "shares_at_the_fermi_level_percent": {"Sc 3d": 80, "Rh 4d": 5, "S 3p": 1, "the rest": 14}, "states_at_the_fermi_level_per_eV_per_atom_of_its_element": {"Sc 3d": 0.8, "Rh 4d": 0.18, "S 3p": 0.026}}, "ground_state": {"method": "r²SCAN", "program": "our DFT code", "energy_above_hull_meV_per_atom": 20, "magnetic_order": "none"}, "notes_on_the_results": {"notes": ["Within 1.5 eV of the Fermi level the density of states, per eV and atom and averaged over about 0.1 eV, is highest (1.20) at +0.75 eV. Within 1.5 eV of the Fermi level it is lowest (0.24) at −1.40 eV."]}, "run_times": {"this_property": ["Our DFT code, r²SCAN single point with density of states (11 atoms, 11×11×11 k-mesh, 20×20×20 k-mesh for the density of states): 2.6 min on 16 vCPUs (AMD EPYC)."]}}